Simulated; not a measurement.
{"series": "Adsorption of benzotriazole on H-ended (100) faces", "what_changes": "the semiconductor", "about": "These values are gathered from the members' own records, and the series may have further members that aren't given here. A pair of members is compared in the methods that have both. The methods disagree on it if two put it in opposite orders, each by more than any stated margin, and it's otherwise too close to tell if one is within that margin. Signs are counted likewise. A percentage is null where the mean size is within the margin. Agreement between methods doesn't show that they're right.", "quantities": [{"quantity": "adsorption energy, in eV", "methods_and_checks": ["Plane-wave PAW DFT, with one adsorbate in a periodic slab's cell. A learned potential proposed the poses, r²SCAN+rVV10 relaxed the best, and the other functionals took its lowest structure, which they relaxed again on metals and left as it was elsewhere, so another form may be lower in them. Each value is for the lowest structure found in which the adsorbate stays whole, counted from the clean slab and the free adsorbate, and is negative for binding. A member that reacted in every start, or in effect in its lowest structure, is missing. Reactions weren't searched for and no barrier was calculated, so a member with no remark on a lower product may be only metastable too. Members can also differ in their cell, as each one's coverage shows, and unlike surfaces in their slab's thickness and in how fully they're ended."], "members": [{"member": "diamond(100)-(2×1), with one H on each dimer atom", "note": "1.0 per nm²; no bond to the surface; its class is unchecked against measurements", "r²SCAN+rVV10": -0.59, "rev-vdW-DF2": -0.51, "RPBE-D3": -0.52, "HSE06-D3": -0.59, "ωB97M-V": -0.7}, {"member": "Si(100)-(2×1), with one H on each dimer atom", "note": "0.8 per nm²; no bond to the surface; its class is unchecked against measurements", "r²SCAN+rVV10": -0.4, "rev-vdW-DF2": -0.4, "RPBE-D3": -0.4, "HSE06-D3": -0.51, "ωB97M-V": -0.49}, {"member": "Si₀.₅Ge₀.₅(100)-(2×1), with one H on each dimer atom", "note": "0.8 per nm²; no bond to the surface; its class is unchecked against measurements", "r²SCAN+rVV10": -0.43, "rev-vdW-DF2": -0.41, "RPBE-D3": -0.42, "HSE06-D3": -0.54, "ωB97M-V": -0.51}], "agreement": {"margin": 0.05, "all methods": {"on_each_member's_sign": {"agree": 3, "disagree": 0}, "on_each_pair's_order": {"agree": 1, "disagree": 0, "too_close_to_tell": 2}}, "rev-vdW-DF2 against r²SCAN+rVV10": {"on_each_member's_sign": {"agree": 3, "disagree": 0}, "on_each_pair's_order": {"agree": 2, "disagree": 0, "too_close_to_tell": 1}, "mean_difference": 0.0333, "mean_absolute_difference_as_percent_of_the_mean_size": 7.0, "mean_absolute_difference_in_changes_between_members_as_percent_of_their_mean_size": 42.1}, "RPBE-D3 against r²SCAN+rVV10": {"on_each_member's_sign": {"agree": 3, "disagree": 0}, "on_each_pair's_order": {"agree": 2, "disagree": 0, "too_close_to_tell": 1}, "mean_difference": 0.0267, "mean_absolute_difference_as_percent_of_the_mean_size": 5.6, "mean_absolute_difference_in_changes_between_members_as_percent_of_their_mean_size": 36.8}, "HSE06-D3 against r²SCAN+rVV10": {"on_each_member's_sign": {"agree": 3, "disagree": 0}, "on_each_pair's_order": {"agree": 1, "disagree": 0, "too_close_to_tell": 2}, "mean_difference": -0.0733, "mean_absolute_difference_as_percent_of_the_mean_size": 15.5, "mean_absolute_difference_in_changes_between_members_as_percent_of_their_mean_size": 57.9}, "ωB97M-V against r²SCAN+rVV10": {"on_each_member's_sign": {"agree": 3, "disagree": 0}, "on_each_pair's_order": {"agree": 2, "disagree": 0, "too_close_to_tell": 1}, "mean_difference": -0.0933, "mean_absolute_difference_as_percent_of_the_mean_size": 19.7, "mean_absolute_difference_in_changes_between_members_as_percent_of_their_mean_size": 15.8}}}]}